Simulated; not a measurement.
{"series": "Core-level shifts of the host's atoms around a guest on a site of O next to Si on a site of Hf in hafnon, HfSiO₄", "what_changes": "the guest and the charge, and with them at times the shape or the kind of site", "about": "These values are gathered from the members' own records, and the series may have further members that aren't given here. A pair of members is compared in the methods that have both. The methods disagree on it if two put it in opposite orders, each by more than any stated margin, and it's otherwise too close to tell if one is within that margin. Signs are counted likewise. A percentage is null where the mean size is within the margin. Agreement between methods doesn't show that they're right.", "quantities": [{"quantity": "the Si 2p shift of the defect's own Si, or else of the one whose bonds it changes most, or if our count of bonds finds none, of the one within 5.5 Å that has the largest initial-state shift, against its own site in the perfect crystal (or, if it's on none, the mean of the sites), in eV", "methods_and_checks": ["Each is a ΔSCF shift in VASP, with a whole core hole, on r²SCAN's structure in a cell of 180 sites, and is positive for a higher binding energy. A small v is a vacancy. This method missed its lab check: r²SCAN's shifts of hosts' atoms were a mean 56% off those measured for the same bonds at surfaces, at interfaces and in films, mostly too large at charged defects and too small at neutral ones, and its shifts of guests were 89% off. That of Si–H in silicon had the wrong sign, and no metal's line was checked. In our tests on a few gas molecules, the frozen core of this PAW file for Si made Si 2p shifts about 10% larger than all-electron ΔSCF's in PySCF with bonds to F or Cl, and about 20% with bonds to O."], "members": [{"member": "F_O–Si_Hf(+1)", "note": "The Si is part of the defect itself, on no site of Si's own or sharing one, and has 5 O at 1.70 to 1.99 Å and 1 Si at 2.55 Å.", "r²SCAN": 2.69, "HSE06": 2.77, "PBEsol": 2.52}, {"member": "F_O–Si_Hf(-1)", "note": "The Si is part of the defect itself, on no site of Si's own or sharing one, and has 3 O at 1.83 to 1.96 Å.", "r²SCAN": -1.6, "HSE06": -1.41, "PBEsol": -1.32}, {"member": "N_O–Si_Hf(+1)", "note": "The Si is part of the defect itself, on no site of Si's own or sharing one, and has 5 O at 1.82 to 1.93 Å, 1 N at 1.86 Å and 1 Si at 2.63 Å.", "r²SCAN": 2.06, "HSE06": 2.11, "PBEsol": 1.93}, {"member": "N_O–Si_Hf(+3)", "note": "The Si is part of the defect itself, on no site of Si's own or sharing one, and has 4 O at 1.65 to 1.98 Å and 1 N at 1.85 Å.", "r²SCAN": 2.53, "HSE06": 2.59, "PBEsol": 2.41}, {"member": "N_O–Si_Hf(-1)", "note": "The Si is part of the defect itself, on no site of Si's own or sharing one, and has 1 N at 1.71 Å, 4 O at 1.74 to 2.06 Å and 1 Si at 2.61 Å. Another Si's initial-state shift in r²SCAN is the other way, -0.88 eV against this one's +1.60.", "r²SCAN": 1.16, "HSE06": 1.26, "PBEsol": 1.07}], "agreement": {"margin": 0.1, "all methods": {"on_each_member's_sign": {"agree": 5, "disagree": 0}, "on_each_pair's_order": {"agree": 10, "disagree": 0}}, "HSE06 against r²SCAN": {"on_each_member's_sign": {"agree": 5, "disagree": 0}, "on_each_pair's_order": {"agree": 10, "disagree": 0}, "mean_difference": 0.096, "mean_absolute_difference_as_percent_of_the_mean_size": 4.8, "mean_absolute_difference_in_changes_between_members_as_percent_of_their_mean_size": 3.2}, "PBEsol against r²SCAN": {"on_each_member's_sign": {"agree": 5, "disagree": 0}, "on_each_pair's_order": {"agree": 10, "disagree": 0}, "mean_difference": -0.046, "mean_absolute_difference_as_percent_of_the_mean_size": 7.9, "mean_absolute_difference_in_changes_between_members_as_percent_of_their_mean_size": 9.4}}}, {"quantity": "the O 1s shift of any O that is bonded to H, or else of the defect's own O, or else of the one whose bonds it changes most, or if our count of bonds finds none, of the one within 5.5 Å that has the largest initial-state shift, against its own site in the perfect crystal (or, if it's on none, the mean of the sites), in eV", "methods_and_checks": ["Each is a ΔSCF shift in VASP, with a whole core hole, on r²SCAN's structure in a cell of 180 sites, and is positive for a higher binding energy. A small v is a vacancy. This method missed its lab check: r²SCAN's shifts of hosts' atoms were a mean 56% off those measured for the same bonds at surfaces, at interfaces and in films, mostly too large at charged defects and too small at neutral ones, and its shifts of guests were 89% off. That of Si–H in silicon had the wrong sign, and no metal's line was checked."], "members": [{"member": "F_O–Si_Hf(+1)", "note": "The O is on or near a site of its own, 1.7 Å from the nearest part of the defect, and has 2 Si at 1.67 to 1.70 Å and 1 Hf at 2.20 Å.", "r²SCAN": 1.78, "HSE06": 1.79, "PBEsol": 1.7}, {"member": "F_O–Si_Hf(-1)", "note": "The O is on or near a site of its own, 1.9 Å from the nearest part of the defect, and has 2 Si at 1.63 to 1.90 Å and 1 Hf at 2.23 Å.", "r²SCAN": -0.33, "HSE06": -0.37, "PBEsol": -0.33}, {"member": "N_O–Si_Hf(+1)", "note": "The O is on or near a site of its own, 1.5 Å from the nearest part of the defect, and has 1 N at 1.52 Å, 1 Si at 1.70 Å and 1 Hf at 2.29 Å.", "r²SCAN": 2.18, "HSE06": 2.2, "PBEsol": 2.17}, {"member": "N_O–Si_Hf(+3)", "note": "The O is on or near a site of its own, 1.5 Å from the nearest part of the defect, and has 1 N at 1.46 Å, 1 Si at 1.74 Å and 1 Hf at 2.28 Å.", "r²SCAN": 3.28, "HSE06": 3.35, "PBEsol": 3.22}, {"member": "N_O–Si_Hf(-1)", "note": "The O is on or near a site of its own, 1.7 Å from the nearest part of the defect, and has 2 Si at 1.64 to 1.74 Å and 1 Hf at 2.17 Å. Another O's initial-state shift in r²SCAN is the other way, -1.22 eV against this one's +0.53.", "r²SCAN": 0.83, "HSE06": 0.83, "PBEsol": 0.78}], "agreement": {"margin": 0.1, "all methods": {"on_each_member's_sign": {"agree": 5, "disagree": 0}, "on_each_pair's_order": {"agree": 10, "disagree": 0}}, "HSE06 against r²SCAN": {"on_each_member's_sign": {"agree": 5, "disagree": 0}, "on_each_pair's_order": {"agree": 10, "disagree": 0}, "mean_difference": 0.012, "mean_absolute_difference_as_percent_of_the_mean_size": 1.7, "mean_absolute_difference_in_changes_between_members_as_percent_of_their_mean_size": 2.8}, "PBEsol against r²SCAN": {"on_each_member's_sign": {"agree": 5, "disagree": 0}, "on_each_pair's_order": {"agree": 10, "disagree": 0}, "mean_difference": -0.04, "mean_absolute_difference_as_percent_of_the_mean_size": 2.4, "mean_absolute_difference_in_changes_between_members_as_percent_of_their_mean_size": 2.5}}}]}